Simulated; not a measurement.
{"reaction": "MoO2F2 + BCl3 → MoO(BCl2O)ClF2", "what": "Addition in the gas: the B–Cl bond of BCl3 adds across Mo=O, with Cl going to Mo.", "about": "One reaction of two uncharged molecules in the gas. The first is a precursor for atomic layer or chemical vapour deposition, a fragment of one or the product of its earlier exchanges, and the other a co-reactant, etchant, by-product or radical that it may meet. Such reactions run where doses overlap, and are only analogues of those on a surface. The reaction was listed by rule, so the same pair may react faster in another way, and its molecules may never have been made. Each is taken as a monomer, though some, such as BH3 and many of Al's, dimerise. Formulas show which atoms are joined, and no multiple bonds.", "method": {"program": "PySCF 2.15.1, in Gaussian basis sets with density fitting. Elements beyond Kr have scalar-relativistic core potentials, and lighter ones no relativity.", "search": "The learned potential OrbMol-v2 searched each molecule's shapes, conformers and spins. It sought the path from random guesses with the bonds half made, and by drawing the free molecules together, and followed each saddle down on both sides. Isomers of one complex are taken to interconvert freely.", "structures": "The lowest few forms of each molecule and the lowest path's saddles were relaxed in ωB97X-D3(BJ), in def2-TZVP with def2-SVP on C and H. So were that path's intermediates, and the reactants' complex and the deepest one where the potential binds them by over 34 kJ/mol, in one whole spin. That functional also gave the harmonic vibrations (by finite differences), the dipoles, the Mayer bond orders and the Hirshfeld charges, whose free atoms are spherical, spin-restricted Hartree–Fock ones.", "energies": "Single points on those structures in def2-TZVPD, with no counterpoise correction. ωB97M-V is the main method, and each molecule has the spin that is lowest in it. Open shells are unrestricted, and so is a singlet saddle, pair's complex or molecule with a partly filled d shell, where ωB97X-D3(BJ) finds that lower. Those states were tested for stability only in that functional, from which the others start. The d⁰ molecules of Cr, Ru and Os were tested too, unless a doubt says otherwise, but are taken as open shells only where all four functionals prefer that by 8 kJ/mol or more, since exact exchange favours it. Other singlet molecules are restricted and untested. r²SCAN has no exact exchange, and usually puts barriers too low. Spin–orbit coupling is left out, but for the levels of free O, OH and halogen atoms, which are from separate first-order PBE0 runs in our DFT code.", "CCSD(T)": "On restricted Hartree–Fock orbitals with a frozen core, in def2-TZVPP, plus MP2's change on going to def2-QZVPP. It isn't extrapolated to a complete basis. Transition metals' outer s and p shells, and the d shells of Ga to Br and In to I, are correlated in these valence bases with no counterpoise correction, which overbinds their saddles and complexes (by up to 26 kJ/mol, or 39%, in a few tests in MP2).", "thermal_terms": "Ideal gases at 1 bar, of rigid rotors with unscaled harmonic vibrations, each in one conformer. The entropy of modes under about 100 cm⁻¹ is damped by Grimme's formula. All the methods share these terms.", "rates": "Transition-state theory from the free reactants over each saddle, with Eckart's tunnelling. That is in series with their meeting, as hard spheres 5 Å across, and with the products' parting, by detailed balance with such a meeting (or for a single product, with its falling apart at kT/h). They're forward rates, in the limit of high pressure, with any complex in a steady state. An error of 10 kJ/mol changes one eightfold at 300 °C. The shared entropies' error can be tenfold too, and isn't in the spread."}, "known_errors": ["Against measurements on small molecules, ωB97M-V missed three of our five marks. Its reaction enthalpies are off by 7 kJ/mol on average (8%) in 27 cases with no transition metal, which passed, and by 20 (24%) in 14 with one, which missed. Its 16 rates of abstraction are off threefold on average, which passed. Its 12 other rates are off twentyfold, and their changes between like cases by 106%, which missed. The worst are its only two of transition metals: Ti(NMe2)4 with NH3 is ten million times too slow, for no known reason, and Fe(CO)4 with H2, which changes spin, 20,000 times too fast. Its 20 activation energies are off by 7 kJ/mol (42%), which missed. In that order CCSD(T), which lacks that Ti case, is off by 6%, 16%, elevenfold, eightfold and 21%. Four more cases have no calculated rate. Nearly all the rates are of silanes and germanes, and none is of Mo, W, Ru, Rh or Ir, nor of an exchange between centres, a silylation, an addition to an oxo or a transfer of O.", "In 47 random cases with a rate, most of them small, a separate search from other random starts gave one over ten times higher in 1 (2%), by 300,000 times, and over ten times lower in 2.", "DFT refines only the potential's lowest saddle for a stage, unless that fails. "], "molecules": {"MoO2F2": {"spin": "singlet", "charges_e": ["Mo +1.10"], "dipole_D": 0.82, "symmetry_number": 2}, "BCl3": {"spin": "singlet", "reacting_bonds": ["B–Cl 1.74 Å, order 1.33"], "charges_e": ["B +0.16"], "dipole_D": 0.0, "symmetry_number": 6}, "MoO(BCl2O)ClF2": {"spin": "singlet", "reacting_bonds": ["Mo–Cl 2.25 Å, order 1.10", "B–O 1.34 Å, order 1.33"], "charges_e": ["Mo +1.00", "B +0.21"], "dipole_D": 0.43, "symmetry_number": 1}}, "the_parted_bond_in_the_product": "B–Cl 4.48 Å, order 0.00", "reaction_enthalpy_at_298_K_kJ_mol": {"ωB97M-V": -74.5, "PW6B95-D3(BJ)": -79.1, "PBE0-D3(BJ)": -76.0, "r²SCAN-D4": -90.0, "CCSD(T)": -65.3, "range": "24.7 kJ/mol, 32% of their mean size", "signs": "agree"}, "of_which_zero_point_kJ_mol": 6.0, "reaction_entropy_at_298_K_J_mol_K": -166.5, "ωB97M-V_reaction_free_energy_at_1_bar_kJ_mol": {"100 °C": -11.6, "200 °C": 6.2, "300 °C": 23.8, "400 °C": 41.4}, "paths": [{"whole_spin": "singlet", "tries": 240, "path": "The lowest found. A lower one may exist.", "stages": [{"saddle_between": "the reactants' complex and the product, by descents in DFT", "imaginary_mode_cm-1": "227i", "enthalpy_over_the_free_reactants_at_298_K_kJ_mol": {"ωB97M-V": 12.5, "PW6B95-D3(BJ)": 12.7, "PBE0-D3(BJ)": 12.8, "r²SCAN-D4": 8.9, "CCSD(T)": 14.8, "range": "5.9 kJ/mol, 48% of their mean size", "signs": "agree"}, "of_which_zero_point_kJ_mol": 1.3, "entropy_at_298_K_J_mol_K": -161.4, "parting": ["B–Cl 1.82 Å, order 1.03"], "forming": ["Mo–Cl 2.85 Å, order 0.35", "B–O 2.05 Å, order 0.28"], "charge_on_the_first_reactants_atoms_e": 0.02, "structure_Å": "Mo 0.00 0.00 0.00; F -1.28 0.60 1.18; F -1.04 -0.26 -1.48; O 1.25 1.04 -0.47; O 0.65 -1.47 0.36; Cl 3.10 2.89 0.81; B 2.70 1.20 0.98; Cl 1.51 0.77 2.29; Cl 3.80 -0.05 0.47"}]}], "rates": {"°C": [100, 200, 300, 400], "log10_rate_constant_cm3_per_molecule_and_s": {"ωB97M-V": [-16.7, -16.2, -15.9, -15.6], "PW6B95-D3(BJ)": [-16.7, -16.2, -15.9, -15.6], "PBE0-D3(BJ)": [-16.7, -16.2, -15.9, -15.6], "r²SCAN-D4": [-16.2, -15.8, -15.5, -15.3], "CCSD(T)": [-17.0, -16.5, -16.1, -15.8], "range": [0.8, 0.7, 0.6, 0.5]}, "ωB97M-V_log10_chance_per_collision": [-7.1, -6.7, -6.4, -6.2], "ωB97M-V_limited_at_300_°C_by": "a saddle", "ωB97M-V_tunnelling_factor_at_the_highest_saddle": [1.0, 1.0, 1.0, 1.0]}, "doubts": ["A single product has to lose its energy in collisions, so at a reactor's low pressure the rate can be far lower, or the product may fall apart in another way.", "Some of these results are doubtful; see the notes after them."], "notes_on_the_results": {"doubts": ["DFT didn't confirm the potential's lowest saddle for a stage of the singlet path, so the one given is from its next, which was up to 39 kJ/mol higher."]}, "run_times": ["search over shapes, conformers and spins, with the learned potential OrbMol-v2, 3 runs (4 to 9 atoms): 11 to 50 s each on 4 vCPUs (AMD EPYC).", "ωB97X-D3(BJ) relaxations and vibrations, and single points in four functionals, in PySCF (5 atoms): 117 s on 8 vCPUs (AMD EPYC).", "ωB97X-D3(BJ) relaxations and vibrations, and single points in four functionals, in PySCF (4 atoms): 66 s on 4 vCPUs (AMD EPYC).", "ωB97X-D3(BJ) relaxations and vibrations, and single points in four functionals, in PySCF (9 atoms): 1,154 s on 16 vCPUs (AMD EPYC).", "search for a reaction's path, with the learned potential OrbMol-v2, 2 runs (9 atoms): 245 to 283 s each on 16 vCPUs (AMD EPYC, Intel Xeon).", "ωB97X-D3(BJ) saddle search and vibrations, and single points in four functionals, in PySCF (9 atoms): 2,729 s on 16 vCPUs (AMD EPYC).", "CCSD(T) in a triple-zeta basis, and MP2 in that and a quadruple-zeta one, in PySCF, 2 runs (9 atoms): 2,607 to 3,021 s each on 16 vCPUs (AMD EPYC, Intel Xeon).", "CCSD(T) in a triple-zeta basis, and MP2 in that and a quadruple-zeta one, in PySCF (5 atoms): 209 s on 8 vCPUs (AMD EPYC).", "CCSD(T) in a triple-zeta basis, and MP2 in that and a quadruple-zeta one, in PySCF (4 atoms): 63 s on 4 vCPUs (AMD EPYC)."]}